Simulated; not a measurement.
{"formula": "Y4Pd12Al", "space_group": "Im-3m", "property": "plasma frequency and Fermi velocity", "method": {"name": "r²SCAN", "program": "The DFT code and BoltzTraP2 26.3.1", "known_error": "In our tests on 28 metals, its plasma frequencies missed the measured ones by 13% in the median and were mostly too high, most of all in the magnets Fe and FeSn, at 1.7 and 2.6 times the measured."}, "notes": ["BoltzTraP2 interpolated the bands from 195 irreducible k-points. The sums over the Fermi surface are at 300 K, without spin–orbit coupling. The plasma frequency is Drude's, unscreened. All electrons are taken to have one mean free path λ, which isn't calculated. Correlations that make electrons heavier are left out."], "structure": {"cell": {"a": 8.382}, "sites": [["Y", "8c", 0.25, 0.25, 0.25], ["Pd", "12d", 0.25, 0, 0.5], ["Pd", "12e", 0.284, 0, 0], ["Al", "2a", 0, 0, 0]], "relaxed_in": "r²SCAN", "starting_structure": "a guess, made by putting other elements into another crystal's structure, and relaxing or resizing it with learned potentials"}, "values": {"plasma_frequency_eV": 3.28, "rms_fermi_velocity_1e5_m_per_s": 8.0, "resistivity_times_mean_free_path_1e-16_ohm_m2": 36.9}, "ground_state": {"method": "r²SCAN", "program": "dft", "energy_above_hull_meV_per_atom": 0, "magnetic_order": "none"}, "notes_on_the_results": {"notes": ["On their own k-mesh, these sums have 0.11 states per eV and atom at the Fermi level."]}, "run_times": {"this_property": ["r²SCAN single point with band energies (17 atoms, 6×6×6 k-mesh, bands at 20 k-points): 22 s on 4 vCPUs (AMD EPYC).", "r²SCAN single point with band energies, 6 runs (17 atoms, 6×6×6 k-mesh): from 8 s (bands at 35 k-points) to 49 s (bands at 320 k-points) on 16 vCPUs (AMD EPYC), summing to 2.9 min.", "BoltzTraP2, band interpolation and Boltzmann transport, 4 runs (17 atoms, 6 bands): from 6 s (84 irreducible k-points) to 8 s (195 irreducible k-points) on 4 vCPUs (AMD EPYC), summing to 29 s.", "Together these used 50 vCPU-minutes."]}}